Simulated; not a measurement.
{"material": "R-3m SmSI(0001) on P-3m1 ZrSe₂(0001)", "family": "junctions of semiconductors and insulators", "design": {"substrate": "ZrSe2", "film": "SmSI", "fit": 1}, "method": "One abrupt interface between two stoichiometric slabs in vacuum, at 0 K, with the film strained to the substrate. Indices are on the axes of each space group's standard setting. Each crystal was relaxed beforehand in r²SCAN+rVV10 in VASP. The learned potential PET-MAD ranked its faces and endings, and with D3 chose the arrangement, and but for magnetic metals and some other magnets set the film's thinning and inner displacements and each slab's far face, which DFT holds as they are. r²SCAN+rVV10 in our DFT code (PAW, 480 eV, dipole correction) relaxed up to 6 Å on each side of the interface, and the same atoms of each slab alone, for up to three pairs of endings. The values are those of the pair with the highest work of separation less the cost of its two cuts, which is the potential's less what the bare slabs gain in DFT. Band edges are those of the unstrained bulk crystals in HSE06, plus any spin–orbit shift from r²SCAN in VASP, lined up by the atoms' potentials in each slab's middle, and followed to the interface along any field there.", "check_against_measurements": {"summary": "The valence offsets were compared with published measurements on 103 pairs, whatever face was measured, and the conduction offsets on 40, many of them derived from measured gaps. They were 0.91 and 0.93 eV off (root mean square). Half of the valence offsets were within 0.38 eV, but 19 missed by over 1 eV, and the worst by 3.9 eV. Sorted afterwards, those with a face that is said to be made neutral by a partly filled plane, or with a warning of a field, did no better than predicting no change, and those with a gap of over 6 eV were about 1.2 eV off. The work and the dipole are unchecked. About a fifth of the library was added after this comparison: most of its magnets, ordered alloys and semimetals, every crystal of over 24 atoms, and those with Pr, Nd or a noble gas.", "properties": {"valence offset": {"bar": "missed, with a mean error in a change of 0.92 eV, against a bar of 0.35 and 1.76 for predicting no change", "least_change_taken_as_resolved": "0.95 eV"}, "conduction offset": {"bar": "missed, with a mean error in a change of 0.70 eV, against a bar of 0.35 and 1.42 for predicting no change", "least_change_taken_as_resolved": "0.95 eV"}}}, "known_limit": "Where our DFT code holds a lanthanide's 4f shell in the core, it uses pslibrary's PAW files with an added f projector. That projector was set by agreement with VASP, so a repeat in VASP isn't wholly independent.", "warnings": ["The 4f electrons of Sm are held in the core, as for a trivalent atom, by pslibrary's PAW files with an added f projector that was set by agreement with VASP.", "Nothing tests how far the two crystals would react in time, or whether this interface could be grown. Other faces, endings or oxygen contents can give very different values."], "substrate": {"formula": "ZrSe2", "space_group": "P-3m1", "lattice_lengths_A": [3.796, 3.796, 6.192], "face": "(0001)", "cells_in_the_ending": 1, "outer_planes_before_relaxing": "Se, Zr at 1.6 Å", "on_the_relaxed_bare_face": "each element's outermost atom lies at a depth of 0.0 Å for Se and 1.6 Å for Zr", "hse06_gap_eV": 0.85, "r2scan_rvv10_gap_without_spin_orbit_coupling_eV": 0.6, "spin_orbit_coupling_included": true, "bare_ionisation_energy_eV": 5.94, "bare_electron_affinity_eV": 5.09}, "film": {"formula": "SmSI", "space_group": "R-3m", "lattice_lengths_A": [4.557, 4.557, 32.732], "face": "(0001)", "cells_in_the_ending": 1, "outer_planes_before_relaxing": "I, Sm at 2.0 Å, S at 2.8 Å", "on_the_relaxed_bare_face": "each element's outermost atom lies at a depth of 0.0 Å for I, 2.1 Å for Sm and 3.0 Å for S", "note": "The lattice lengths are the unstrained crystal's, and the bare levels the strained film's.", "hse06_gap_eV": 3.18, "r2scan_rvv10_gap_without_spin_orbit_coupling_eV": 2.68, "spin_orbit_coupling_included": true, "bare_ionisation_energy_eV": 6.41, "bare_electron_affinity_eV": 3.23}, "fit": "3 cells of SmSI(0001) on 4 of ZrSe₂(0001), with [1-100] along [11-20], in 49.9 Å² and 84 atoms; the film is strained by −3.8% and −3.8% in the plane and +4.0% along its normal", "values": {"valence_offset_eV": -0.58, "conduction_offset_eV": 1.75, "work_of_separation_J_per_m2": 0.21, "shortest_distance_across_A": 3.59, "interface_dipole_eV": -0.11, "alignment": "straddling (type I), with the lower conduction edge in ZrSe₂ and the higher valence edge in ZrSe₂"}, "standard_errors": {}, "definitions": {"valence_offset_eV": "The film's valence edge less the substrate's.", "conduction_offset_eV": "The film's conduction edge less the substrate's.", "work_of_separation_J_per_m2": "The energy to part the interface into two relaxed slabs, with the film still strained.", "shortest_distance_across_A": "The shortest distance between an atom of the substrate and one of the film.", "interface_dipole_eV": "How far joining raises the film's levels against the substrate's, from where a common vacuum level puts them."}, "search": ["the learned potential PET-MAD, with D3's dispersion, relaxed 32 placings, and has a work of separation of 0.20 J/m² for this one", "ZrSe₂ ends, before relaxing and in one cell of its face, in Se, Zr at 1.6 Å", "SmSI ends, before relaxing and in one cell of its face, in I, Sm at 2.0 Å, S at 2.8 Å", "the potential has no spin, and was given Y in place of Sm"], "other_endings": [], "bonding": "shortest distance across 3.59 Å (I–Se, the film's atom first); contacts within 1.17 times their covalent radii and 0.7 Å of both atoms' shortest: none", "structure": {"cell_A": [[7.592, 0.0, 0.0], [-3.796, 6.575, 0.0], [0.0, 0.0, 57.6]], "symbols": "Se Zr Se Se Zr Se Se Zr Se Se Zr Se Se Zr Se Se Zr Se Se Zr Se Se Zr Se Se Zr Se Se Zr Se Se Zr Se Se Zr Se Se Zr Se Se Zr Se Se Zr Se Se Zr Se I Sm S S Sm I I Sm S S Sm I I Sm S S Sm I I Sm S S Sm I I Sm S S Sm I I Sm S S Sm I", "substrate_atoms": 48, "positions_from_the_learned_potential_A": [[1.9, 1.1, 6.78], [3.79, 6.57, 8.34], [-0.0, 2.19, 9.9], [1.9, 1.1, 12.91], [0.0, 0.0, 14.48], [-0.0, 2.19, 16.05], [1.9, 1.1, 19.11], [0.0, 0.0, 20.67], [-0.0, 2.19, 22.24], [1.93, 1.12, 25.26], [0.03, 0.01, 26.8], [0.02, 2.21, 28.35], [0.0, 4.38, 6.78], [5.69, 3.28, 8.34], [-1.9, 5.48, 9.9], [-0.0, 4.38, 12.91], [-1.9, 3.29, 14.48], [-1.9, 5.48, 16.05], [-0.0, 4.38, 19.11], [-1.9, 3.29, 20.67], [-1.9, 5.48, 22.24], [0.03, 4.41, 25.26], [-1.88, 3.31, 26.81], [-1.87, 5.5, 28.38], [5.7, 1.1, 6.78], [-0.0, 6.57, 8.34], [3.79, 2.19, 9.9], [5.69, 1.1, 12.91], [3.8, -0.0, 14.48], [3.8, 2.19, 16.05], [5.69, 1.1, 19.11], [3.8, -0.0, 20.67], [3.8, 2.19, 22.24], [5.72, 1.11, 25.25], [3.83, 0.01, 26.82], [3.82, 2.22, 28.38], [3.8, 4.38, 6.78], [1.89, 3.28, 8.34], [1.9, 5.48, 9.9], [3.8, 4.38, 12.91], [1.9, 3.29, 14.48], [1.9, 5.48, 16.05], [3.8, 4.38, 19.11], [1.9, 3.29, 20.67], [1.9, 5.48, 22.24], [3.82, 4.4, 25.25], [1.92, 3.3, 26.81], [1.93, 5.5, 28.38], [1.48, 0.14, 50.82], [4.01, 0.14, 48.81], [2.74, 2.34, 47.99], [4.01, 0.15, 45.99], [2.75, 2.35, 45.12], [5.28, 2.34, 43.06], [4.01, 0.16, 39.67], [2.75, 2.35, 37.62], [5.28, 2.35, 36.75], [2.75, 2.35, 34.75], [1.48, 0.15, 33.93], [4.01, 0.15, 31.91], [5.27, 2.34, 50.82], [0.21, 2.34, 48.81], [-1.05, 4.53, 47.99], [0.22, 2.35, 45.99], [-1.05, 4.54, 45.12], [1.48, 4.54, 43.06], [0.22, 2.35, 39.67], [-1.05, 4.54, 37.62], [1.48, 4.54, 36.75], [-1.05, 4.54, 34.75], [5.28, 2.35, 33.93], [0.22, 2.34, 31.96], [1.48, 4.53, 50.82], [4.01, 4.53, 48.81], [6.54, 0.14, 47.99], [4.01, 4.54, 45.99], [6.54, 0.15, 45.12], [1.48, 0.15, 43.06], [4.01, 4.54, 39.67], [6.55, 0.15, 37.62], [1.48, 0.15, 36.75], [6.54, 0.15, 34.75], [1.48, 4.54, 33.93], [4.01, 4.53, 31.91]], "relaxed_positions_A": [[1.9, 1.1, 6.78], [3.79, 6.57, 8.34], [-0.0, 2.19, 9.9], [1.9, 1.1, 12.91], [0.0, 0.0, 14.48], [0.0, 2.19, 16.05], [1.9, 1.1, 19.11], [0.0, 0.0, 20.67], [0.0, 2.19, 22.24], [1.93, 1.09, 25.26], [0.02, -0.0, 26.82], [0.02, 2.19, 28.35], [0.0, 4.38, 6.78], [5.69, 3.28, 8.34], [-1.9, 5.48, 9.9], [0.0, 4.38, 12.91], [-1.9, 3.29, 14.48], [-1.9, 5.48, 16.05], [0.0, 4.38, 19.11], [-1.9, 3.29, 20.67], [-1.9, 5.48, 22.24], [0.02, 4.39, 25.26], [-1.88, 3.29, 26.82], [-1.88, 5.48, 28.39], [5.7, 1.1, 6.78], [-0.0, 6.57, 8.34], [3.79, 2.19, 9.9], [5.69, 1.1, 12.91], [3.8, 0.0, 14.48], [3.8, 2.19, 16.05], [5.69, 1.1, 19.11], [3.8, 0.0, 20.67], [3.8, 2.19, 22.24], [5.71, 1.09, 25.26], [3.82, 0.0, 26.83], [3.82, 2.2, 28.4], [3.8, 4.38, 6.78], [1.89, 3.28, 8.34], [1.9, 5.48, 9.9], [3.8, 4.38, 12.91], [1.9, 3.29, 14.48], [1.9, 5.48, 16.05], [3.8, 4.38, 19.11], [1.9, 3.29, 20.67], [1.9, 5.48, 22.24], [3.82, 4.38, 25.25], [1.92, 3.29, 26.82], [1.93, 5.48, 28.4], [1.47, 0.14, 50.96], [4.01, 0.14, 48.95], [2.74, 2.33, 48.13], [4.01, 0.15, 46.13], [2.74, 2.34, 45.26], [5.27, 2.34, 43.2], [4.01, 0.16, 39.82], [2.74, 2.34, 37.76], [5.27, 2.34, 36.89], [2.74, 2.34, 34.85], [1.48, 0.15, 33.97], [4.0, 0.15, 31.89], [5.27, 2.34, 50.96], [0.21, 2.33, 48.95], [-1.06, 4.53, 48.13], [0.21, 2.34, 46.13], [-1.05, 4.54, 45.26], [1.48, 4.53, 43.2], [0.21, 2.35, 39.82], [-1.05, 4.54, 37.76], [1.48, 4.54, 36.89], [-1.06, 4.53, 34.85], [5.27, 2.34, 33.96], [0.22, 2.35, 31.93], [1.47, 4.53, 50.96], [4.01, 4.53, 48.95], [6.54, 0.14, 48.13], [4.01, 4.54, 46.13], [6.54, 0.15, 45.26], [1.48, 0.15, 43.2], [4.01, 4.54, 39.82], [6.54, 0.15, 37.76], [1.48, 0.15, 36.89], [6.54, 0.15, 34.85], [1.48, 4.54, 33.97], [4.0, 4.53, 31.89]], "largest_force_eV_per_A": 0.025}, "notes_on_the_results": {"warnings": ["In the slab of SmSI, the elements' potentials have shifted from the bulk's by amounts that differ by 0.33 eV, and their mean places its edges."]}, "run_times": ["structure search with the learned potential PET-MAD and D3 (84 atoms): 98 s on 16 vCPUs (AMD EPYC).", "r²SCAN+rVV10 potentials and edges of a bulk crystal in our DFT code, 2 runs (3 to 6 atoms): 6 to 8 s each on 16 vCPUs (AMD EPYC).", "HSE06 band edges of a bulk crystal in our DFT code (3 atoms): 7 s on 16 vCPUs (AMD EPYC).", "HSE06 band edges of a bulk crystal in our DFT code (6 atoms): 45 s on 16 vCPUs (AMD EPYC).", "r²SCAN+rVV10 relaxation of a slab in our DFT code, 3 runs (36 to 84 atoms): 118 to 624 s each on 16 vCPUs (Intel Xeon).", "r²SCAN+rVV10 single point of a slab in our DFT code, 3 runs (36 to 84 atoms): 52 to 189 s each on 16 vCPUs (Intel Xeon)."]}